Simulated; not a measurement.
{"property": "how strain changes a point defect's energies", "host": "bixbyite In2O3", "formula": "In2O3", "defect": "Mg on a site of In paired with Mg on a site of In", "symbol": "Mg_In–Mg_In", "method": "Plane-wave PAW DFT, in a supercell of 160 sites with one k-point away from Γ, Gaussian smearing of 0.01 eV and no symmetry, at 0 K and without vibrations, dispersion or spin–orbit coupling. Each charge starts from its own lowest site, structure and spin, which a search of many sites, rebonded shapes and random moves had found in r²SCAN and HSE06, without strain and with an older build. HSE06 relaxed the atoms to 0.005 eV/Å without strain, and to 0.01 at each strain of the series. DD-r²SCAN and r²SCAN each moved the atoms again, without strain. Each method has its own lattice and elastic constants, and its cutoff's middle is 510 eV in HSE06, 570 eV in DD-r²SCAN and 570 eV in r²SCAN. DD-r²SCAN is a dielectric-dependent global hybrid on r²SCAN, whose 23.2% of exact exchange is the inverse of r²SCAN's optical permittivity. Each relaxed cell was searched for lower electronic states. A strained one starts from the unstrained structure and magnetic order, so another form may come lower under strain. Dipoles come from the stress less the perfect supercell's, averaged over the defect's own symmetry. Charged formation energies have Kumagai and Oba's correction, with r²SCAN's static permittivity and its slope in the strain. Their dipoles take the band edge's own slope, in place of the program's estimated offset.", "known_error": "Against measurements, and as a share of their mean size, HSE06 missed the volumes of 12 dopants in Si, Ge, GaAs and diamond by 20% on average, the pressure shifts of 16 levels in Si, Ge, GaAs and InP by 19%, and the traceless dipoles of 6 defects in Si and diamond by 26%, with every clear sign right. Most of those levels' shifts are largely the band's own. No other host was checked, and so no oxide or nitride.", "definitions": "Strain and stress are positive in tension. The conventional cell's a lies along x and its b in the plane of x and y, and tensors are listed as xx, yy, zz, yz, xz and xy. The elastic dipole is minus the formation energy's slope in the strain, with the atoms' chemical potentials fixed. The relaxation volume is that energy's slope in the pressure, where 1 Å³ is 6.24 meV/GPa. It's the crystal's change of volume at a fixed number of sites. An atom's listed neighbours are only its nearest, and may leave out bonds that are over about a tenth longer. A charged defect's values depend on where its electrons go, and have the Fermi level tied to the valence band's top unless they name the conduction band. Where a strain splits either edge, dipoles and slopes take its mean, while the series takes the highest valence state and the lowest conduction one. Under biaxial strain the crystal is a film on the named plane with a free face, and under uniaxial stress a bar along the named direction with free sides, both by linear elasticity. Slopes are for the printed orientation under each equivalent plane or direction. The series takes at each sign the one that lowers the energy most, as if the defect could turn. Each charge is oriented and turned by itself, so the difference of two charges' printed slopes needn't be a level's. The values hold only for the printed form and its copies under the host's symmetry. Any form on an unlike site or along an unlike bond wasn't strained, though it can lie close in energy and have slopes of the other sign.", "notes": ["At the charge -2: In the search this pair lay above its separated parts at every Fermi level, so it isn't bound, and would last only while they can't move.", "By the search it can also take the charge +1, at which it wasn't strained."], "host_crystal": {"space_group": "Ia-3", "a_b_c_Å": {"HSE06": [10.139, 10.139, 10.139], "DD-r²SCAN": [10.079, 10.079, 10.079], "r²SCAN": [10.157, 10.157, 10.157]}, "volume_per_atom_Å3": {"HSE06": 13.03, "DD-r²SCAN": 12.8, "r²SCAN": 13.1}, "bulk_modulus_GPa": {"HSE06": 171, "DD-r²SCAN": 186, "r²SCAN": 169}, "elastic_constants_in_HSE06_GPa": {"C11": 260, "C12": 127, "C44": 67}, "band_gap_eV": {"HSE06": 2.64, "DD-r²SCAN": 3.67, "r²SCAN": 1.67}, "gap_under_pressure_meV_per_GPa": {"HSE06": 37.1, "DD-r²SCAN": 35.6, "r²SCAN": 33.7}, "dipole_to_add_per_unit_charge_for_the_conduction_band_in_HSE06_eV": [6.3, 6.3, 6.3, 0.0, 0.0, 0.0]}, "states": [{"charge": 0, "net_spin_μB": 0, "structure_in_HSE06": {"point_group_within_0.1_Å": "1", "in_words": "One Mg has 6 O at 2.04 to 2.13 Å, and lies 0.23 Å from a site of In, which in the perfect crystal has 6 neighbours at a mean 2.19 Å. One Mg has 5 O at 1.99 to 2.16 Å, and lies 0.17 Å from a site of In, which in the perfect crystal has 6 neighbours at a mean 2.19 Å. The host's other largest moves are O by 0.80 Å and O by 0.73 Å.", "nearest_atoms_Å": ["Mg -1.30 1.12 0.22", "Mg 1.30 -1.12 -0.22", "O 2.18 -2.60 0.77", "O -0.10 -0.28 1.09", "O -0.80 0.68 -1.73", "O 0.22 -2.40 -1.46", "O -2.52 2.56 1.11", "O 0.23 2.49 0.78", "O -1.90 1.67 -1.74", "O -2.89 -0.18 0.78", "O 2.65 0.15 0.86", "O 2.40 -0.26 -1.87"]}, "Bader_charges_and_volumes_in_HSE06": "Mg +1.76 e and 4.8 Å³; Mg +1.75 e and 5.2 Å³; the perfect host's In +1.97 e and 12.1 Å³; the perfect host's O -1.32 e and 13.6 Å³", "elastic_dipole_eV": {"HSE06": [-9.9, -9.8, -3.6, -0.4, -0.1, 2.3], "DD-r²SCAN": [-10.6, -10.6, -4.3, -0.5, 0.0, 2.5], "r²SCAN": [-10.3, -10.3, -4.2, -0.4, 0.0, 2.2]}, "relaxation_volume_Å3": {"HSE06": -7.3, "DD-r²SCAN": -7.3, "r²SCAN": -7.9}, "slopes_of_the_formation_energy": {"meV_per_%_of_biaxial_strain": {"(0 0 1)": {"HSE06": 162, "DD-r²SCAN": 169, "r²SCAN": 164}, "(0 1 0)": {"HSE06": 39, "DD-r²SCAN": 42, "r²SCAN": 42}, "(1 0 0)": {"HSE06": 38, "DD-r²SCAN": 41, "r²SCAN": 43}}, "meV_per_%_of_strain_under_uniaxial_stress": {"[1 1 0]": {"HSE06": 24, "DD-r²SCAN": 25, "r²SCAN": 26}, "[1 -1 0]": {"HSE06": 85, "DD-r²SCAN": 91, "r²SCAN": 85}, "[1 0 -1]": {"HSE06": 13, "DD-r²SCAN": 14, "r²SCAN": 15}, "[1 0 1]": {"HSE06": 14, "DD-r²SCAN": 15, "r²SCAN": 14}, "[0 1 -1]": {"HSE06": 7, "DD-r²SCAN": 7, "r²SCAN": 9}, "[0 1 1]": {"HSE06": 18, "DD-r²SCAN": 21, "r²SCAN": 20}}}}, {"charge": -2, "net_spin_μB": 0, "structure_in_HSE06": {"point_group_within_0.1_Å": "1", "in_words": "One Mg has 6 O at 2.06 to 2.26 Å, and lies on a site of In, which in the perfect crystal has 6 neighbours at a mean 2.19 Å. One Mg has 6 O at 2.13 to 2.21 Å, and lies on a site of In, which in the perfect crystal has 6 neighbours at a mean 2.18 Å.", "nearest_atoms_Å": ["Mg 0.00 1.40 -1.24", "Mg 0.00 -1.40 1.24", "O -0.93 -0.08 -0.15", "O 0.97 -0.07 -2.37", "O 1.35 -0.04 2.23", "O 1.41 -2.39 -0.06", "O -1.32 -2.85 0.32", "O -1.40 -0.48 2.61", "O 1.36 2.22 0.29", "O 0.96 -2.78 2.68", "O -1.33 2.21 -2.82", "O -1.40 2.67 -0.07", "O 1.42 2.67 -2.46"]}, "Bader_charges_and_volumes_in_HSE06": "Mg +1.76 e and 5.1 Å³; Mg +1.76 e and 5.0 Å³", "elastic_dipole_eV": {"HSE06": [-6.6, -6.5, -6.8, -0.5, 0.3, 0.2], "DD-r²SCAN": [-7.2, -7.1, -7.3, -0.6, 0.3, 0.3], "r²SCAN": [-7.6, -7.5, -7.7, -0.4, 0.3, 0.2]}, "relaxation_volume_Å3": {"HSE06": -6.2, "DD-r²SCAN": -6.2, "r²SCAN": -7.2}, "relaxation_volume_with_the_Fermi_level_at_the_conduction_band_Å3": {"HSE06": -18.1, "DD-r²SCAN": -17.6, "r²SCAN": -18.0}, "slopes_of_the_formation_energy": {"meV_per_%_of_biaxial_strain": {"(0 0 1)": {"HSE06": 65, "DD-r²SCAN": 69, "r²SCAN": 74}, "(0 1 0)": {"HSE06": 70, "DD-r²SCAN": 74, "r²SCAN": 78}, "(1 0 0)": {"HSE06": 68, "DD-r²SCAN": 72, "r²SCAN": 77}}, "meV_per_%_of_strain_under_uniaxial_stress": {"[1 1 0]": {"HSE06": 19, "DD-r²SCAN": 19, "r²SCAN": 22}, "[1 -1 0]": {"HSE06": 25, "DD-r²SCAN": 28, "r²SCAN": 28}, "[1 0 -1]": {"HSE06": 27, "DD-r²SCAN": 29, "r²SCAN": 31}, "[1 0 1]": {"HSE06": 20, "DD-r²SCAN": 22, "r²SCAN": 23}, "[0 1 -1]": {"HSE06": 17, "DD-r²SCAN": 17, "r²SCAN": 20}, "[0 1 1]": {"HSE06": 29, "DD-r²SCAN": 32, "r²SCAN": 32}}}}], "levels": [{"transition": "(0/-2)", "notes": ["These charges' lowest forms are different centres, on unlike sites, along unlike axes or with their parts exchanged. So this level and its shifts hold only if the defect can move from one to the other."], "above_the_valence_band_eV": {"HSE06": 1.66, "DD-r²SCAN": 2.05, "r²SCAN": 0.85}, "growth_of_its_distance_from_the_valence_band_meV_per_GPa": {"HSE06": 3, "DD-r²SCAN": 3, "r²SCAN": 2}, "growth_of_its_distance_from_the_conduction_band_meV_per_GPa": {"HSE06": 34, "DD-r²SCAN": 32, "r²SCAN": 32}}], "agreement_of_the_methods": "Each of the defect's volumes and slopes has 3 methods. Of the 22 that aren't close to zero, they agree on every sign, and their range is a median 10% of the largest size. They agree on the order of the charges' volumes.", "series_in_HSE06": {"hydrostatic_pressure": {"volume_change_%": [-1.5, 0.0, 1.5], "pressure_GPa": [2.66, 0.0, -2.47], "band_gap_eV": [2.734, 2.637, 2.543], "charge_0": {"change_in_formation_energy_meV": [-125, 0, 109], "mean_distance_from_Mg_to_its_6_nearest_O_Å": [2.084, 2.097, 2.11], "mean_distance_from_Mg_to_its_5_nearest_O_Å": [2.079, 2.095, 2.111]}, "charge_-2": {"change_in_formation_energy_meV": [-107, 0, 90], "mean_distance_from_Mg_to_its_6_nearest_O_Å": [2.154, 2.17, 2.186]}, "(0/-2)_between_different_centres_above_the_valence_band_eV": [1.669, 1.66, 1.65]}, "biaxial_strain_on_(0 0 1)_unless_another_is_named": {"strain_%": [-2.0, -1.0, 0.0, 1.0, 2.0], "stress_GPa": [-5.54, -2.7, 0.0, 2.56, 4.99], "volume_change_per_unit_strain": 1.02, "band_gap_eV": [2.72, 2.685, 2.637, 2.558, 2.467], "rise_of_the_valence_top_beyond_its_mean_slope_meV": [38, 15, 0, 13, 33], "charge_0": {"plane": ["(0 0 1)", "(0 0 1)", null, "(1 0 0)", "(1 0 0)"], "change_in_formation_energy_meV": [-354, -170, 0, 30, 44], "mean_distance_from_Mg_to_its_6_nearest_O_Å": [2.087, 2.092, 2.097, 2.108, 2.12], "mean_distance_from_Mg_to_its_5_nearest_O_Å": [2.074, 2.084, 2.095, 2.106, 2.117]}, "charge_-2": {"plane": ["(0 1 0)", "(0 1 0)", null, "(0 0 1)", "(0 0 1)"], "change_in_formation_energy_meV": [-233, -105, 0, 33, 38], "mean_distance_from_Mg_to_its_6_nearest_O_Å": [2.149, 2.159, 2.17, 2.181, 2.192]}, "(0/-2)_between_different_centres_above_the_valence_band_eV": [1.72, 1.692, 1.66, 1.662, 1.657]}, "uniaxial_stress_along_[1 1 0]_unless_another_is_named": {"strain_%": [-1.0, 0.0, 1.0], "stress_GPa": [-1.81, 0.0, 1.74], "volume_change_per_unit_strain": 0.35, "band_gap_eV": [2.654, 2.637, 2.612], "rise_of_the_valence_top_beyond_its_mean_slope_meV": [5, 0, 3], "charge_0": {"direction": ["[1 -1 0]", null, "[0 1 -1]"], "change_in_formation_energy_meV": [-89, 0, 5], "mean_distance_from_Mg_to_its_6_nearest_O_Å": [2.096, 2.097, 2.101], "mean_distance_from_Mg_to_its_5_nearest_O_Å": [2.093, 2.095, 2.097]}, "charge_-2": {"direction": ["[0 1 1]", null, "[0 1 -1]"], "change_in_formation_energy_meV": [-43, 0, 8], "mean_distance_from_Mg_to_its_6_nearest_O_Å": [2.167, 2.17, 2.173]}, "(0/-2)_between_different_centres_above_the_valence_band_eV": [1.683, 1.66, 1.661]}}, "run_times": ["HSE06 relaxation and search for lower states of the perfect supercell, in the DFT code (160 atoms): 33 s on one H200.", "HSE06 relaxation and search for lower states, in the DFT code, 2 runs (160 atoms): 33 to 35 s each on one H100.", "HSE06 relaxations and searches for lower states under strain of the perfect supercell, in the DFT code (160 atoms): 53 s on one H100.", "HSE06 relaxations and searches for lower states under strain of the perfect supercell, in the DFT code, 6 runs (160 atoms): 51 to 116 s each on one H200.", "HSE06 relaxations and searches for lower states under strain, in the DFT code, 2 runs (160 atoms): 214 to 224 s each on one H100.", "DD-r²SCAN relaxation and search for lower states of the perfect supercell, in the DFT code (160 atoms): 50 s on one H100.", "DD-r²SCAN relaxation and search for lower states, in the DFT code, 2 runs (160 atoms): 43 to 48 s each on one H100.", "r²SCAN relaxation and search for lower states of the perfect supercell, in the DFT code (160 atoms): 91 s on 16 vCPUs (AMD EPYC).", "r²SCAN relaxation and search for lower states, in the DFT code, 2 runs (160 atoms): 167 to 172 s each on 16 vCPUs (AMD EPYC 9755)."]}